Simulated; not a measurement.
{"series": "Diffusion of Si along the Σ5 (001) twist boundary of metals", "what_changes": "the host", "about": "These values are gathered from the members' own records, and the series may have further members that aren't given here. A pair of members is compared in the methods that have both. The methods disagree on it if two put it in opposite orders, each by more than any stated margin, and it's otherwise too close to tell if one is within that margin. Signs are counted likewise. A percentage is null where the mean size is within the margin. Agreement between methods doesn't show that they're right.", "quantities": [{"quantity": "activation energy in the easiest direction, in eV", "methods_and_checks": ["r²SCAN forms and saddles in the DFT code, from a learned potential's search, with the other methods as single points on those structures, scaled to their own lattices. They're at 0 K, with one defect in a small periodic cell. Each activation energy counts from the lowest state in its own cell, so a boundary that binds the mover can have a higher one than the crystal and still carry more. H, B, C, N and O were made to travel only as interstitials. This sort missed its lab check, of activation energies in metals. Differences between guests in one metal were off by 0.41 eV, or 148% of their measured size. Differences between metals' self-diffusion were off by 0.50 eV, or 54% of their measured size. Most guests' measurements are of the triple product, which includes segregation, and were compared with the route's top over the guest in the perfect crystal. The median of three of our higher-energy boundaries stood for a polycrystal. Each was taken in its easiest direction, though a real polycrystal needs the harder ones too."], "members": [{"member": "Al (fcc)", "r²SCAN": 0.84, "PBEsol": 0.81, "RPBE": 0.71}, {"member": "Cu (fcc)", "note": "For Si in place of Cu, with one Cu vacancy, at the boundary: at its highest point in either direction the two sides have sheared by 0.4 Å, which one defect couldn't do to a wide boundary, so that barrier may depend on the cell's width. For Si as an interstitial, or on a site beside an interstitial Cu atom, at the boundary: its highest hop along [310] moves 5 atoms at once, by 9.6 Å in all, in a cell only 8.0 Å wide, so its barrier may depend on that width.", "r²SCAN": 0.86, "PBEsol": 0.9, "RPBE": 0.75}, {"member": "Mo (bcc)", "r²SCAN": 2.35, "PBEsol": 2.5, "RPBE": 2.28}, {"member": "Rh (fcc)", "r²SCAN": 1.73, "PBEsol": 1.95, "RPBE": 1.57}, {"member": "W (bcc)", "r²SCAN": 2.57, "PBEsol": 2.55, "RPBE": 2.34}, {"member": "Ir (fcc)", "r²SCAN": 2.15, "PBEsol": 2.3, "RPBE": 1.96}], "agreement": {"margin": 0.05, "all methods": {"on_each_member's_sign": {"agree": 6, "disagree": 0}, "on_each_pair's_order": {"agree": 13, "disagree": 0, "too_close_to_tell": 2}}, "PBEsol against r²SCAN": {"on_each_member's_sign": {"agree": 6, "disagree": 0}, "on_each_pair's_order": {"agree": 13, "disagree": 0, "too_close_to_tell": 2}, "mean_difference": 0.085, "mean_absolute_difference_as_percent_of_the_mean_size": 5.8, "mean_absolute_difference_in_changes_between_members_as_percent_of_their_mean_size": 13.8}, "RPBE against r²SCAN": {"on_each_member's_sign": {"agree": 6, "disagree": 0}, "on_each_pair's_order": {"agree": 14, "disagree": 0, "too_close_to_tell": 1}, "mean_difference": -0.148, "mean_absolute_difference_as_percent_of_the_mean_size": 8.5, "mean_absolute_difference_in_changes_between_members_as_percent_of_their_mean_size": 7.9}}}, {"quantity": "segregation energy of the lowest state, in eV (negative where it's bound)", "methods_and_checks": ["r²SCAN forms and saddles in the DFT code, from a learned potential's search, with the other methods as single points on those structures, scaled to their own lattices. They're at 0 K, with one defect in a small periodic cell. Each activation energy counts from the lowest state in its own cell, so a boundary that binds the mover can have a higher one than the crystal and still carry more. H, B, C, N and O were made to travel only as interstitials. This sort missed its lab check, of activation energies in metals. Differences between guests in one metal were off by 0.41 eV, or 148% of their measured size. Differences between metals' self-diffusion were off by 0.50 eV, or 54% of their measured size. Most guests' measurements are of the triple product, which includes segregation, and were compared with the route's top over the guest in the perfect crystal. The median of three of our higher-energy boundaries stood for a polycrystal. Each was taken in its easiest direction, though a real polycrystal needs the harder ones too."], "members": [{"member": "Al (fcc)", "r²SCAN": -0.27, "PBEsol": -0.2, "RPBE": -0.2}, {"member": "Cu (fcc)", "note": "For Si in place of Cu, with one Cu vacancy, at the boundary: at its highest point in either direction the two sides have sheared by 0.4 Å, which one defect couldn't do to a wide boundary, so that barrier may depend on the cell's width. For Si as an interstitial, or on a site beside an interstitial Cu atom, at the boundary: its highest hop along [310] moves 5 atoms at once, by 9.6 Å in all, in a cell only 8.0 Å wide, so its barrier may depend on that width.", "r²SCAN": -0.14, "PBEsol": -0.15, "RPBE": -0.14}, {"member": "Mo (bcc)", "r²SCAN": -0.97, "PBEsol": -0.8, "RPBE": -0.87}, {"member": "Rh (fcc)", "r²SCAN": -0.56, "PBEsol": -0.57, "RPBE": -0.54}, {"member": "W (bcc)", "r²SCAN": -1.63, "PBEsol": -1.41, "RPBE": -1.46}, {"member": "Ir (fcc)", "r²SCAN": -0.76, "PBEsol": -0.77, "RPBE": -0.73}], "agreement": {"margin": 0.05, "all methods": {"on_each_member's_sign": {"agree": 6, "disagree": 0}, "on_each_pair's_order": {"agree": 13, "disagree": 0, "too_close_to_tell": 2}}, "PBEsol against r²SCAN": {"on_each_member's_sign": {"agree": 6, "disagree": 0}, "on_each_pair's_order": {"agree": 13, "disagree": 0, "too_close_to_tell": 2}, "mean_difference": 0.0717, "mean_absolute_difference_as_percent_of_the_mean_size": 11.3, "mean_absolute_difference_in_changes_between_members_as_percent_of_their_mean_size": 18.2}, "RPBE against r²SCAN": {"on_each_member's_sign": {"agree": 6, "disagree": 0}, "on_each_pair's_order": {"agree": 15, "disagree": 0}, "mean_difference": 0.065, "mean_absolute_difference_as_percent_of_the_mean_size": 9.0, "mean_absolute_difference_in_changes_between_members_as_percent_of_their_mean_size": 11.6}}}, {"quantity": "activation energy in the easiest direction less the perfect crystal's, in eV", "methods_and_checks": ["r²SCAN forms and saddles in the DFT code, from a learned potential's search, with the other methods as single points on those structures, scaled to their own lattices. They're at 0 K, with one defect in a small periodic cell. Each activation energy counts from the lowest state in its own cell, so a boundary that binds the mover can have a higher one than the crystal and still carry more. H, B, C, N and O were made to travel only as interstitials. This sort missed its lab check, of activation energies in metals. Differences between guests in one metal were off by 0.41 eV, or 148% of their measured size. Differences between metals' self-diffusion were off by 0.50 eV, or 54% of their measured size. Most guests' measurements are of the triple product, which includes segregation, and were compared with the route's top over the guest in the perfect crystal. The median of three of our higher-energy boundaries stood for a polycrystal. Each was taken in its easiest direction, though a real polycrystal needs the harder ones too."], "members": [{"member": "Al (fcc)", "r²SCAN": -0.51, "PBEsol": -0.47, "RPBE": -0.4}, {"member": "Cu (fcc)", "note": "For Si in place of Cu, with one Cu vacancy, at the boundary: at its highest point in either direction the two sides have sheared by 0.4 Å, which one defect couldn't do to a wide boundary, so that barrier may depend on the cell's width. For Si as an interstitial, or on a site beside an interstitial Cu atom, at the boundary: its highest hop along [310] moves 5 atoms at once, by 9.6 Å in all, in a cell only 8.0 Å wide, so its barrier may depend on that width.", "r²SCAN": -0.95, "PBEsol": -0.96, "RPBE": -0.81}, {"member": "Mo (bcc)", "r²SCAN": -1.89, "PBEsol": -1.57, "RPBE": -1.51}, {"member": "Rh (fcc)", "r²SCAN": -1.12, "PBEsol": -1.29, "RPBE": -1.04}, {"member": "W (bcc)", "r²SCAN": -2.69, "PBEsol": -2.43, "RPBE": -2.34}, {"member": "Ir (fcc)", "r²SCAN": -1.06, "PBEsol": -1.31, "RPBE": -1.02}], "agreement": {"margin": 0.05, "all methods": {"on_each_member's_sign": {"agree": 6, "disagree": 0}, "on_each_pair's_order": {"agree": 14, "disagree": 0, "too_close_to_tell": 1}}, "PBEsol against r²SCAN": {"on_each_member's_sign": {"agree": 6, "disagree": 0}, "on_each_pair's_order": {"agree": 14, "disagree": 0, "too_close_to_tell": 1}, "mean_difference": 0.0317, "mean_absolute_difference_as_percent_of_the_mean_size": 12.8, "mean_absolute_difference_in_changes_between_members_as_percent_of_their_mean_size": 30.4}, "RPBE against r²SCAN": {"on_each_member's_sign": {"agree": 6, "disagree": 0}, "on_each_pair's_order": {"agree": 14, "disagree": 0, "too_close_to_tell": 1}, "mean_difference": 0.183, "mean_absolute_difference_as_percent_of_the_mean_size": 13.4, "mean_absolute_difference_in_changes_between_members_as_percent_of_their_mean_size": 18.4}}}, {"quantity": "activation energy of that mover's dilute flux in the easiest direction less the perfect crystal's, in eV (with the segregation energy counted)", "methods_and_checks": ["r²SCAN forms and saddles in the DFT code, from a learned potential's search, with the other methods as single points on those structures, scaled to their own lattices. They're at 0 K, with one defect in a small periodic cell. Each activation energy counts from the lowest state in its own cell, so a boundary that binds the mover can have a higher one than the crystal and still carry more. H, B, C, N and O were made to travel only as interstitials. This sort missed its lab check, of activation energies in metals. Differences between guests in one metal were off by 0.41 eV, or 148% of their measured size. Differences between metals' self-diffusion were off by 0.50 eV, or 54% of their measured size. Most guests' measurements are of the triple product, which includes segregation, and were compared with the route's top over the guest in the perfect crystal. The median of three of our higher-energy boundaries stood for a polycrystal. Each was taken in its easiest direction, though a real polycrystal needs the harder ones too."], "members": [{"member": "Al (fcc)", "r²SCAN": -0.78, "PBEsol": -0.66, "RPBE": -0.6}, {"member": "Cu (fcc)", "note": "For Si in place of Cu, with one Cu vacancy, at the boundary: at its highest point in either direction the two sides have sheared by 0.4 Å, which one defect couldn't do to a wide boundary, so that barrier may depend on the cell's width. For Si as an interstitial, or on a site beside an interstitial Cu atom, at the boundary: its highest hop along [310] moves 5 atoms at once, by 9.6 Å in all, in a cell only 8.0 Å wide, so its barrier may depend on that width.", "r²SCAN": -1.09, "PBEsol": -1.11, "RPBE": -0.94}, {"member": "Mo (bcc)", "r²SCAN": -2.85, "PBEsol": -2.37, "RPBE": -2.38}, {"member": "Rh (fcc)", "r²SCAN": -1.68, "PBEsol": -1.86, "RPBE": -1.59}, {"member": "W (bcc)", "r²SCAN": -4.31, "PBEsol": -3.84, "RPBE": -3.8}, {"member": "Ir (fcc)", "r²SCAN": -1.82, "PBEsol": -2.07, "RPBE": -1.75}], "agreement": {"margin": 0.05, "all methods": {"on_each_member's_sign": {"agree": 6, "disagree": 0}, "on_each_pair's_order": {"agree": 15, "disagree": 0}}, "PBEsol against r²SCAN": {"on_each_member's_sign": {"agree": 6, "disagree": 0}, "on_each_pair's_order": {"agree": 15, "disagree": 0}, "mean_difference": 0.103, "mean_absolute_difference_as_percent_of_the_mean_size": 12.1, "mean_absolute_difference_in_changes_between_members_as_percent_of_their_mean_size": 24.9}, "RPBE against r²SCAN": {"on_each_member's_sign": {"agree": 6, "disagree": 0}, "on_each_pair's_order": {"agree": 15, "disagree": 0}, "mean_difference": 0.245, "mean_absolute_difference_as_percent_of_the_mean_size": 11.7, "mean_absolute_difference_in_changes_between_members_as_percent_of_their_mean_size": 14.6}}}]}